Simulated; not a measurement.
{"material": "I4/mmm Ba₄As₂O(001) on F-43m SiC(110)", "family": "junctions of semiconductors and insulators", "design": {"substrate": "SiC", "film": "Ba4As2O", "fit": 1}, "method": "One abrupt interface between two stoichiometric slabs in vacuum, at 0 K, with the film strained to the substrate. Indices are on the axes of each space group's standard setting. Each crystal was relaxed beforehand in r²SCAN+rVV10 in VASP. The learned potential PET-MAD ranked its faces and endings, and with D3 chose the arrangement, and but for magnetic metals and some other magnets set the film's thinning and inner displacements and each slab's far face, which DFT holds as they are. r²SCAN+rVV10 in our DFT code (PAW, 480 eV, dipole correction) relaxed up to 6 Å on each side of the interface, and the same atoms of each slab alone, for up to three pairs of endings. The values are those of the pair with the highest work of separation less the cost of its two cuts, which is the potential's less what the bare slabs gain in DFT. Band edges are those of the unstrained bulk crystals in HSE06, plus any spin–orbit shift from r²SCAN in VASP, lined up by the atoms' potentials in each slab's middle, and followed to the interface along any field there.", "check_against_measurements": {"summary": "The valence offsets were compared with published measurements on 103 pairs, whatever face was measured, and the conduction offsets on 40, many of them derived from measured gaps. They were 0.91 and 0.93 eV off (root mean square). Half of the valence offsets were within 0.38 eV, but 19 missed by over 1 eV, and the worst by 3.9 eV. Sorted afterwards, those with a face that is said to be made neutral by a partly filled plane, or with a warning of a field, did no better than predicting no change, and those with a gap of over 6 eV were about 1.2 eV off. The work and the dipole are unchecked. About a fifth of the library was added after this comparison: most of its magnets, ordered alloys and semimetals, every crystal of over 24 atoms, and those with Pr, Nd or a noble gas.", "properties": {"valence offset": {"bar": "missed, with a mean error in a change of 0.92 eV, against a bar of 0.35 and 1.76 for predicting no change", "least_change_taken_as_resolved": "0.95 eV"}, "conduction offset": {"bar": "missed, with a mean error in a change of 0.70 eV, against a bar of 0.35 and 1.42 for predicting no change", "least_change_taken_as_resolved": "0.95 eV"}}}, "known_limit": "Our DFT code often warns that a k-mesh, which is shifted off Γ, lacks the crystal's symmetry. For 107 bulk crystals with that warning, the HSE06 gaps were within 0.1 eV of VASP's. Its effect on the slabs is untested.", "warnings": ["Nothing tests how far the two crystals would react in time, or whether this interface could be grown. Other faces, endings or oxygen contents can give very different values."], "caution": "Some of these results are doubtful; see the notes after them.", "substrate": {"formula": "SiC", "space_group": "F-43m", "lattice_lengths_A": [4.35, 4.35, 4.35], "face": "(110)", "cells_in_the_ending": 1, "outer_planes_before_relaxing": "SiC, SiC at 1.5 Å", "on_the_relaxed_bare_face": "each element's outermost atom lies at a depth of 0.0 Å for C and 0.2 Å for Si", "hse06_gap_eV": 2.22, "r2scan_rvv10_gap_without_spin_orbit_coupling_eV": 1.68, "spin_orbit_coupling_included": false, "bare_ionisation_energy_eV": 6.72, "bare_electron_affinity_eV": 4.49}, "film": {"formula": "Ba4As2O", "space_group": "I4/mmm", "lattice_lengths_A": [5.136, 5.136, 17.242], "face": "(001)", "cells_in_the_ending": 1, "outer_planes_before_relaxing": "Ba, As at 0.7 Å", "on_the_relaxed_bare_face": "each element's outermost atom lies at a depth of 0.0 Å for Ba, 0.7 Å for As and 2.5 Å for O", "note": "The lattice lengths are the unstrained crystal's, and the bare levels the strained film's.", "hse06_gap_eV": 1.13, "r2scan_rvv10_gap_without_spin_orbit_coupling_eV": 0.94, "spin_orbit_coupling_included": true, "bare_ionisation_energy_eV": 3.37, "bare_electron_affinity_eV": 2.24}, "fit": "3 cells of Ba₄As₂O(001) on 6 of SiC(110), with [010] along [1-1-2], in 80.3 Å² and 207 atoms; the film is strained by +3.7% and −2.2% in the plane and −0.3% along its normal", "values": {"valence_offset_eV": 0.91, "conduction_offset_eV": -0.18, "work_of_separation_J_per_m2": 1.1, "shortest_distance_across_A": 2.45, "interface_dipole_eV": -2.44, "alignment": "straddling (type I), with the lower conduction edge in Ba₄As₂O and the higher valence edge in Ba₄As₂O"}, "standard_errors": {}, "definitions": {"valence_offset_eV": "The film's valence edge less the substrate's.", "conduction_offset_eV": "The film's conduction edge less the substrate's.", "work_of_separation_J_per_m2": "The energy to part the interface into two relaxed slabs, with the film still strained.", "shortest_distance_across_A": "The shortest distance between an atom of the substrate and one of the film.", "interface_dipole_eV": "How far joining raises the film's levels against the substrate's, from where a common vacuum level puts them."}, "search": ["the learned potential PET-MAD, with D3's dispersion, relaxed 32 placings, and has a work of separation of 1.09 J/m² for this one", "SiC ends, before relaxing and in one cell of its face, in SiC, SiC at 1.5 Å", "Ba₄As₂O ends, before relaxing and in one cell of its face, in Ba, As at 0.7 Å"], "other_endings": [], "bonding": "shortest distance across 2.45 Å (As–Si, the film's atom first); contacts within 1.17 times their covalent radii and 0.7 Å of both atoms' shortest: As–Si 3.7 per nm² at 2.45–2.65 Å, Ba–C 7.5 per nm² at 2.76–2.94 Å, Ba–Si 7.5 per nm² at 3.02–3.30 Å", "structure": {"cell_A": [[3.076, 4.35, 0.0], [-12.305, 8.701, 0.0], [0.0, 0.0, 56.0]], "symbols": "Si C Si C Si C Si C Si C Si C Si C Si C Si C Si C Si C Si C Si C Si C Si C Si C Si C Si C Si C Si C Si C Si C Si C Si C Si C Si C Si C Si C Si C Si C Si C Si C Si C Si C Si C Si C Si C Si C Si C Si C Si C Si C Si C Si C Si C Si C Si C Si C Si C Si C Si C Si C Si C Si C Si C Si C Si C Si C Si C Si C Si C Si C Si C Si C Si C Si C Si C Si C Si C Si C Si C Si C Ba As Ba Ba O As Ba Ba As Ba Ba O As Ba Ba As Ba Ba O As Ba Ba As Ba Ba O As Ba Ba As Ba Ba O As Ba Ba As Ba Ba O As Ba Ba As Ba Ba O As Ba Ba As Ba Ba O As Ba Ba As Ba Ba O As Ba", "substrate_atoms": 144, "positions_from_the_learned_potential_A": [[-7.69, 10.65, 7.04], [-9.23, 9.83, 6.8], [-9.23, 8.7, 8.27], [-10.77, 7.64, 8.31], [-7.69, 10.87, 9.88], [-9.23, 9.79, 9.85], [-9.23, 8.7, 11.39], [-10.77, 7.62, 11.39], [-7.69, 10.88, 12.93], [-9.23, 9.79, 12.93], [-9.23, 8.7, 14.47], [-10.77, 7.61, 14.47], [-7.69, 10.88, 16.01], [-9.23, 9.79, 16.01], [-9.23, 8.7, 17.54], [-10.77, 7.61, 17.54], [-7.69, 10.88, 19.08], [-9.23, 9.79, 19.07], [-9.23, 8.69, 20.58], [-7.7, 11.96, 20.61], [-7.71, 10.89, 22.17], [-9.23, 9.77, 22.16], [-9.23, 8.34, 23.34], [-7.74, 11.99, 23.67], [-4.62, 6.3, 7.04], [-6.15, 5.48, 6.8], [-6.15, 4.35, 8.27], [-4.62, 7.64, 8.31], [-4.62, 6.52, 9.88], [-6.15, 5.43, 9.85], [-6.15, 4.35, 11.39], [-4.62, 7.62, 11.39], [-4.61, 6.53, 12.93], [-6.15, 5.44, 12.93], [-6.15, 4.35, 14.47], [-4.61, 7.61, 14.47], [-4.61, 6.53, 16.01], [-6.15, 5.44, 16.01], [-6.15, 4.35, 17.54], [-4.61, 7.61, 17.54], [-4.61, 6.53, 19.08], [-6.15, 5.45, 19.08], [-3.07, 8.69, 20.59], [-4.62, 7.62, 20.61], [-4.63, 6.54, 22.17], [-6.15, 5.45, 22.17], [-3.07, 8.38, 23.37], [-4.66, 7.67, 23.64], [-7.69, 6.3, 7.04], [-6.15, 9.83, 6.8], [-6.15, 8.7, 8.27], [-7.69, 7.64, 8.31], [-7.69, 6.52, 9.88], [-6.15, 9.79, 9.85], [-6.15, 8.7, 11.39], [-7.69, 7.62, 11.39], [-7.69, 6.53, 12.93], [-6.15, 9.79, 12.93], [-6.15, 8.7, 14.47], [-7.69, 7.61, 14.47], [-7.69, 6.53, 16.01], [-6.15, 9.79, 16.01], [-6.15, 8.7, 17.54], [-7.69, 7.61, 17.54], [-7.69, 6.53, 19.08], [-6.15, 9.8, 19.09], [-6.14, 8.73, 20.64], [-7.67, 7.62, 20.62], [-7.65, 6.56, 22.19], [-6.14, 9.87, 22.19], [-6.13, 8.77, 23.72], [-7.62, 7.69, 23.67], [-1.54, 6.3, 7.04], [-3.08, 5.48, 6.8], [-3.08, 4.35, 8.27], [-4.62, 3.29, 8.31], [-1.54, 6.52, 9.88], [-3.08, 5.43, 9.85], [-3.08, 4.35, 11.39], [-4.62, 3.27, 11.39], [-1.54, 6.53, 12.93], [-3.08, 5.44, 12.93], [-3.08, 4.35, 14.47], [-1.54, 7.61, 14.47], [-1.54, 6.53, 16.01], [-3.08, 5.44, 16.01], [-3.08, 4.35, 17.54], [-1.54, 7.61, 17.54], [-1.54, 6.52, 19.07], [-3.08, 5.44, 19.09], [-3.08, 4.36, 20.63], [-1.53, 7.61, 20.6], [-1.53, 6.52, 22.16], [-3.08, 5.48, 22.18], [-3.09, 4.36, 23.71], [-4.57, 3.28, 23.62], [-10.77, 10.65, 7.04], [-0.0, 1.13, 6.8], [-0.0, 0.0, 8.27], [1.54, 3.29, 8.31], [-10.77, 10.87, 9.88], [-0.0, 1.08, 9.85], [-0.0, 0.0, 11.39], [1.54, 3.27, 11.39], [-10.77, 10.88, 12.93], [0.0, 1.09, 12.93], [-12.3, 8.7, 14.47], [1.54, 3.26, 14.47], [-10.77, 10.88, 16.01], [0.0, 1.09, 16.01], [-9.23, 13.05, 17.54], [1.54, 3.26, 17.54], [1.54, 2.17, 19.08], [-0.0, 1.08, 19.09], [3.07, 4.35, 20.64], [1.54, 3.25, 20.62], [-10.76, 10.86, 22.18], [-0.01, 1.11, 22.21], [3.05, 4.33, 23.76], [1.57, 3.25, 23.67], [-1.54, 1.95, 7.04], [-0.0, 5.48, 6.8], [-0.0, 4.35, 8.27], [-1.54, 3.29, 8.31], [-1.54, 2.17, 9.88], [-0.0, 5.43, 9.85], [-0.0, 4.35, 11.39], [-1.54, 3.27, 11.39], [-1.54, 2.18, 12.93], [0.0, 5.44, 12.93], [0.0, 4.35, 14.47], [-1.54, 3.26, 14.47], [-1.54, 2.18, 16.01], [0.0, 5.44, 16.01], [0.0, 4.35, 17.54], [-1.54, 3.26, 17.54], [-1.54, 2.17, 19.08], [-0.0, 5.44, 19.07], [-0.01, 4.32, 20.58], [-1.55, 3.25, 20.61], [-1.56, 2.16, 22.16], [-0.01, 5.41, 22.16], [-0.01, 3.96, 23.34], [-1.6, 3.27, 23.63], [-9.22, 9.79, 49.2], [-5.63, 10.49, 48.47], [-7.68, 11.95, 46.3], [-7.17, 8.33, 46.17], [-9.21, 9.78, 46.65], [-5.64, 10.5, 43.76], [-9.22, 9.78, 43.08], [-5.63, 10.5, 40.5], [-9.22, 9.77, 39.82], [-7.17, 8.33, 37.49], [-7.68, 11.95, 37.49], [-5.63, 10.5, 37.49], [-9.23, 9.77, 35.16], [-5.63, 10.5, 34.48], [-9.22, 9.78, 31.9], [-5.63, 10.5, 31.22], [-10.76, 7.69, 28.94], [-7.2, 8.37, 28.92], [-9.26, 9.87, 29.19], [-6.02, 9.56, 26.22], [-9.18, 10.4, 25.6], [-5.11, 6.89, 49.2], [-1.53, 7.59, 48.47], [-3.58, 9.05, 46.3], [-3.07, 5.43, 46.17], [-5.11, 6.88, 46.65], [-1.54, 7.6, 43.76], [-5.12, 6.88, 43.08], [-1.53, 7.6, 40.5], [-5.12, 6.87, 39.82], [-3.07, 5.43, 37.49], [-3.58, 9.05, 37.49], [-1.53, 7.6, 37.49], [-5.12, 6.87, 35.16], [-1.53, 7.6, 34.48], [-5.12, 6.88, 31.9], [-1.53, 7.6, 31.22], [-3.65, 8.98, 28.93], [-3.05, 5.4, 29.02], [-5.24, 6.76, 29.29], [-3.09, 5.03, 26.07], [-5.99, 6.38, 25.69], [-1.01, 3.99, 49.2], [2.57, 4.69, 48.47], [0.52, 6.15, 46.3], [1.03, 2.53, 46.17], [-1.01, 3.98, 46.65], [2.57, 4.7, 43.76], [-1.02, 3.98, 43.08], [2.57, 4.7, 40.5], [-1.02, 3.97, 39.82], [1.03, 2.53, 37.49], [0.52, 6.15, 37.49], [2.57, 4.7, 37.49], [-1.02, 3.97, 35.16], [2.57, 4.7, 34.48], [-1.02, 3.98, 31.9], [2.57, 4.7, 31.22], [-2.42, 1.8, 29.15], [1.05, 2.65, 28.59], [-0.92, 4.01, 29.4], [-0.1, 0.52, 26.35], [-0.06, 6.19, 25.54]], "relaxed_positions_A": [[-7.69, 10.65, 7.04], [-9.23, 9.83, 6.8], [-9.23, 8.7, 8.27], [-10.77, 7.64, 8.31], [-7.69, 10.87, 9.88], [-9.23, 9.79, 9.85], [-9.23, 8.7, 11.39], [-10.77, 7.62, 11.39], [-7.69, 10.88, 12.93], [-9.23, 9.79, 12.93], [-9.23, 8.7, 14.47], [-10.77, 7.61, 14.47], [-7.69, 10.88, 16.01], [-9.23, 9.79, 16.01], [-9.23, 8.7, 17.54], [-10.77, 7.61, 17.54], [-7.69, 10.88, 19.08], [-9.23, 9.79, 19.08], [-9.23, 8.68, 20.59], [-7.7, 11.96, 20.62], [-7.71, 10.88, 22.19], [-9.23, 9.78, 22.18], [-9.23, 8.35, 23.37], [-7.73, 11.97, 23.7], [-4.62, 6.3, 7.04], [-6.15, 5.48, 6.8], [-6.15, 4.35, 8.27], [-4.62, 7.64, 8.31], [-4.62, 6.52, 9.88], [-6.15, 5.43, 9.85], [-6.15, 4.35, 11.39], [-4.62, 7.62, 11.39], [-4.61, 6.53, 12.93], [-6.15, 5.44, 12.93], [-6.15, 4.35, 14.47], [-4.61, 7.61, 14.47], [-4.61, 6.53, 16.01], [-6.15, 5.44, 16.01], [-6.15, 4.35, 17.54], [-4.61, 7.61, 17.54], [-4.61, 6.53, 19.09], [-6.15, 5.44, 19.08], [-3.07, 8.69, 20.6], [-4.62, 7.62, 20.62], [-4.62, 6.54, 22.19], [-6.15, 5.45, 22.19], [-3.07, 8.4, 23.42], [-4.65, 7.66, 23.66], [-7.69, 6.3, 7.04], [-6.15, 9.83, 6.8], [-6.15, 8.7, 8.27], [-7.69, 7.64, 8.31], [-7.69, 6.52, 9.88], [-6.15, 9.79, 9.85], [-6.15, 8.7, 11.39], [-7.69, 7.62, 11.39], [-7.69, 6.53, 12.93], [-6.15, 9.79, 12.93], [-6.15, 8.7, 14.47], [-7.69, 7.61, 14.47], [-7.69, 6.53, 16.01], [-6.15, 9.79, 16.01], [-6.15, 8.7, 17.54], [-7.69, 7.61, 17.54], [-7.69, 6.53, 19.09], [-6.15, 9.8, 19.09], [-6.14, 8.72, 20.64], [-7.67, 7.62, 20.62], [-7.66, 6.56, 22.2], [-6.14, 9.86, 22.19], [-6.13, 8.77, 23.72], [-7.63, 7.68, 23.7], [-1.54, 6.3, 7.04], [-3.08, 5.48, 6.8], [-3.08, 4.35, 8.27], [-4.62, 3.29, 8.31], [-1.54, 6.52, 9.88], [-3.08, 5.43, 9.85], [-3.08, 4.35, 11.39], [-4.62, 3.27, 11.39], [-1.54, 6.53, 12.93], [-3.08, 5.44, 12.93], [-3.08, 4.35, 14.47], [-1.54, 7.61, 14.47], [-1.54, 6.53, 16.01], [-3.08, 5.44, 16.01], [-3.08, 4.35, 17.54], [-1.54, 7.61, 17.54], [-1.54, 6.53, 19.08], [-3.08, 5.44, 19.09], [-3.08, 4.35, 20.64], [-1.53, 7.6, 20.61], [-1.54, 6.52, 22.18], [-3.08, 5.48, 22.18], [-3.08, 4.35, 23.7], [-4.58, 3.28, 23.65], [-10.77, 10.65, 7.04], [-0.0, 1.13, 6.8], [-0.0, 0.0, 8.27], [1.54, 3.29, 8.31], [-10.77, 10.87, 9.88], [-0.0, 1.08, 9.85], [-0.0, 0.0, 11.39], [1.54, 3.27, 11.39], [-10.77, 10.88, 12.93], [0.0, 1.09, 12.93], [-12.3, 8.7, 14.47], [1.54, 3.26, 14.47], [-10.77, 10.88, 16.01], [0.0, 1.09, 16.01], [-9.23, 13.05, 17.54], [1.54, 3.26, 17.54], [1.53, 2.17, 19.08], [-0.0, 1.09, 19.09], [3.07, 4.35, 20.65], [1.54, 3.24, 20.62], [-10.77, 10.86, 22.19], [-0.01, 1.1, 22.21], [3.05, 4.31, 23.74], [1.56, 3.23, 23.7], [-1.54, 1.95, 7.04], [-0.0, 5.48, 6.8], [-0.0, 4.35, 8.27], [-1.54, 3.29, 8.31], [-1.54, 2.17, 9.88], [-0.0, 5.43, 9.85], [-0.0, 4.35, 11.39], [-1.54, 3.27, 11.39], [-1.54, 2.18, 12.93], [0.0, 5.44, 12.93], [0.0, 4.35, 14.47], [-1.54, 3.26, 14.47], [-1.54, 2.18, 16.01], [0.0, 5.44, 16.01], [0.0, 4.35, 17.54], [-1.54, 3.26, 17.54], [-1.54, 2.17, 19.08], [-0.0, 5.43, 19.08], [-0.01, 4.32, 20.6], [-1.55, 3.25, 20.62], [-1.55, 2.16, 22.18], [-0.01, 5.42, 22.19], [-0.01, 3.99, 23.38], [-1.59, 3.26, 23.66], [-9.21, 9.81, 49.17], [-5.63, 10.51, 48.44], [-7.67, 11.97, 46.27], [-7.16, 8.35, 46.14], [-9.21, 9.8, 46.62], [-5.63, 10.52, 43.72], [-9.22, 9.79, 43.04], [-5.63, 10.52, 40.47], [-9.21, 9.79, 39.79], [-7.16, 8.34, 37.45], [-7.68, 11.97, 37.45], [-5.63, 10.52, 37.45], [-9.22, 9.79, 35.12], [-5.63, 10.52, 34.44], [-9.22, 9.79, 31.87], [-5.62, 10.52, 31.19], [-10.77, 7.71, 28.92], [-7.19, 8.4, 28.93], [-9.27, 9.89, 29.16], [-6.01, 9.58, 26.2], [-9.18, 10.37, 25.63], [-5.11, 6.91, 49.17], [-1.53, 7.61, 48.44], [-3.57, 9.07, 46.27], [-3.06, 5.45, 46.14], [-5.11, 6.9, 46.62], [-1.53, 7.61, 43.72], [-5.12, 6.89, 43.04], [-1.53, 7.62, 40.47], [-5.11, 6.89, 39.79], [-3.06, 5.44, 37.45], [-3.58, 9.07, 37.45], [-1.53, 7.62, 37.45], [-5.12, 6.89, 35.12], [-1.53, 7.62, 34.44], [-5.11, 6.89, 31.87], [-1.52, 7.62, 31.19], [-3.65, 9.0, 28.9], [-3.04, 5.42, 29.03], [-5.23, 6.79, 29.27], [-3.09, 4.98, 26.07], [-5.97, 6.39, 25.73], [-1.01, 4.01, 49.17], [2.58, 4.71, 48.44], [0.53, 6.17, 46.27], [1.04, 2.55, 46.14], [-1.01, 4.0, 46.62], [2.57, 4.71, 43.72], [-1.01, 3.99, 43.04], [2.58, 4.72, 40.47], [-1.01, 3.99, 39.79], [1.04, 2.54, 37.45], [0.52, 6.17, 37.45], [2.58, 4.72, 37.45], [-1.02, 3.99, 35.12], [2.58, 4.72, 34.44], [-1.01, 3.99, 31.87], [2.58, 4.72, 31.19], [-2.41, 1.82, 29.13], [1.04, 2.69, 28.52], [-0.92, 4.02, 29.38], [-0.1, 0.5, 26.34], [-0.06, 6.17, 25.56]], "largest_force_eV_per_A": 0.018}, "notes_on_the_results": {"warnings": ["Alone, the slab of SiC has states deep in its gap, as a face that isn't fully reconstructed does. Its bare levels, the dipole and the work may therefore be far from a real surface's, and so may the line-up where the crystals hardly bond.", "The joined cell has rearranged, moving an atom of Ba in Ba₄As₂O by 2.4 Å, and another search could end elsewhere.", "The crystals have begun to react or mix, and the values include that. These atoms have lost at least half of their shortest bonds to their own crystal, and are bonded to the other: 1 Ba of Ba₄As₂O (from O to C)."]}, "run_times": ["structure search with the learned potential PET-MAD and D3 (207 atoms): 802 s on 16 vCPUs (AMD EPYC).", "r²SCAN+rVV10 potentials and edges of a bulk crystal in our DFT code, 2 runs (2 to 7 atoms): 6 s each on 16 vCPUs (AMD EPYC, Intel Xeon).", "HSE06 band edges of a bulk crystal in our DFT code, 2 runs (2 to 7 atoms): 8 to 10 s each on 16 vCPUs (AMD EPYC, Intel Xeon).", "r²SCAN+rVV10 relaxation of a slab in our DFT code, 3 runs (63 to 207 atoms): 167 to 751 s each on 16 vCPUs (Intel Xeon).", "r²SCAN+rVV10 single point of a slab in our DFT code, 3 runs (63 to 207 atoms): 61 to 299 s each on 16 vCPUs (Intel Xeon)."]}